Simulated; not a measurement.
{"material": "Cmce P(010) on Pna2₁ BeSiN₂(010)", "family": "junctions of semiconductors and insulators", "design": {"substrate": "BeSiN2", "film": "P", "fit": 1}, "method": "One abrupt interface between two stoichiometric slabs in vacuum, at 0 K, with the film strained to the substrate. Indices are on the axes of each space group's standard setting. Each crystal was relaxed beforehand in r²SCAN+rVV10 in VASP. The learned potential PET-MAD ranked its faces and endings, and with D3 chose the arrangement, and but for magnetic metals and some other magnets set the film's thinning and inner displacements and each slab's far face, which DFT holds as they are. r²SCAN+rVV10 in our DFT code (PAW, 480 eV, dipole correction) relaxed up to 6 Å on each side of the interface, and the same atoms of each slab alone, for up to three pairs of endings. The values are those of the pair with the highest work of separation less the cost of its two cuts, which is the potential's less what the bare slabs gain in DFT. Band edges are those of the unstrained bulk crystals in HSE06, plus any spin–orbit shift from r²SCAN in VASP, lined up by the atoms' potentials in each slab's middle, and followed to the interface along any field there.", "check_against_measurements": {"summary": "The valence offsets were compared with published measurements on 103 pairs, whatever face was measured, and the conduction offsets on 40, many of them derived from measured gaps. They were 0.91 and 0.93 eV off (root mean square). Half of the valence offsets were within 0.38 eV, but 19 missed by over 1 eV, and the worst by 3.9 eV. Sorted afterwards, those with a face that is said to be made neutral by a partly filled plane, or with a warning of a field, did no better than predicting no change, and those with a gap of over 6 eV were about 1.2 eV off. The work and the dipole are unchecked. About a fifth of the library was added after this comparison: most of its magnets, ordered alloys and semimetals, every crystal of over 24 atoms, and those with Pr, Nd or a noble gas.", "properties": {"valence offset": {"bar": "missed, with a mean error in a change of 0.92 eV, against a bar of 0.35 and 1.76 for predicting no change", "least_change_taken_as_resolved": "0.95 eV"}, "conduction offset": {"bar": "missed, with a mean error in a change of 0.70 eV, against a bar of 0.35 and 1.42 for predicting no change", "least_change_taken_as_resolved": "0.95 eV"}}}, "known_limit": "Our DFT code often warns that a k-mesh, which is shifted off Γ, lacks the crystal's symmetry. For 107 bulk crystals with that warning, the HSE06 gaps were within 0.1 eV of VASP's. Its effect on the slabs is untested.", "warnings": ["Nothing tests how far the two crystals would react in time, or whether this interface could be grown. Other faces, endings or oxygen contents can give very different values."], "caution": "Some of these results are doubtful; see the notes after them.", "substrate": {"formula": "BeSiN2", "space_group": "Pna2_1", "lattice_lengths_A": [4.969, 5.739, 4.672], "face": "(010)", "cells_in_the_ending": 1, "outer_planes_before_relaxing": "BeSiN₂, BeSiN₂ at 1.5 Å, BeSiN₂ at 2.9 Å", "on_the_relaxed_bare_face": "each element's outermost atom lies at a depth of 0.0 Å for N, 0.2 Å for Be and 0.2 Å for Si", "hse06_gap_eV": 6.5, "r2scan_rvv10_gap_without_spin_orbit_coupling_eV": 5.76, "spin_orbit_coupling_included": false, "bare_ionisation_energy_eV": 7.73, "bare_electron_affinity_eV": 1.23}, "film": {"formula": "P", "space_group": "Cmce", "lattice_lengths_A": [3.287, 10.659, 4.484], "face": "(010)", "cells_in_the_ending": 1, "outer_planes_before_relaxing": "P₂, P₂ at 2.1 Å", "note": "The lattice lengths are the unstrained crystal's, and the bare levels the strained film's.", "hse06_gap_eV": 0.39, "r2scan_rvv10_gap_without_spin_orbit_coupling_eV": 0.01, "spin_orbit_coupling_included": false, "bare_ionisation_energy_eV": 4.76, "bare_electron_affinity_eV": 4.37}, "fit": "3 cells of P(010) on 2 of BeSiN₂(010), with [001] along [001], in 46.4 Å² and 156 atoms; the film is strained by +4.2% and +0.8% in the plane and −0.3% along its normal", "values": {"valence_offset_eV": 2.22, "conduction_offset_eV": -3.89, "work_of_separation_J_per_m2": 0.41, "shortest_distance_across_A": 2.57, "interface_dipole_eV": -0.75, "alignment": "straddling (type I), with the lower conduction edge in P and the higher valence edge in P"}, "standard_errors": {}, "definitions": {"valence_offset_eV": "The film's valence edge less the substrate's.", "conduction_offset_eV": "The film's conduction edge less the substrate's.", "work_of_separation_J_per_m2": "The energy to part the interface into two relaxed slabs, with the film still strained.", "shortest_distance_across_A": "The shortest distance between an atom of the substrate and one of the film.", "interface_dipole_eV": "How far joining raises the film's levels against the substrate's, from where a common vacuum level puts them."}, "search": ["the learned potential PET-MAD, with D3's dispersion, relaxed 32 placings of 2 pairs of endings, and has a work of separation of 0.46 J/m² for this one", "BeSiN₂ ends, before relaxing and in one cell of its face, in BeSiN₂, BeSiN₂ at 1.5 Å, BeSiN₂ at 2.9 Å", "P ends, before relaxing and in one cell of its face, in P₂, P₂ at 2.1 Å"], "other_endings": ["in the same DFT with BeSiN₂ ending in another arrangement of the same planes, which ranks 0.03 J/m² behind: valence offset +2.06 eV, conduction offset −4.05 eV, dipole −0.82 eV and work of separation 0.42 J/m², with a bare ionisation energy of 7.64 eV for BeSiN₂ and P–Si nearest across (its joined cell's furthest atom, of P, moved 0.38 Å)"], "bonding": "shortest distance across 2.57 Å (P–Be, the film's atom first); contacts within 1.17 times their covalent radii and 0.7 Å of both atoms' shortest: none", "structure": {"cell_A": [[4.672, 0.0, 0.0], [0.0, 9.939, 0.0], [0.0, 0.0, 56.0]], "symbols": "N Be Si N N Si Be N N Be Si N N Si Be N N Be Si N N Si Be N N Be Si N N Si Be N N Be Si N N Si Be N N Be Si N N Si Be N N Be Si N N Si Be N N Be Si N N Si Be N N Be Si N N Si Be N N Be Si N N Si Be N N Be Si N N Si Be N N Be Si N N Si Be N P P P P P P P P P P P P P P P P P P P P P P P P P P P P P P P P P P P P P P P P P P P P P P P P P P P P P P P P P P P P", "substrate_atoms": 96, "positions_from_the_learned_potential_A": [[2.99, 2.1, 7.24], [4.55, 1.94, 7.45], [2.26, 0.67, 7.49], [0.62, 0.46, 7.3], [2.94, 4.57, 8.63], [0.01, 4.54, 8.64], [2.35, 2.93, 8.59], [0.57, 2.9, 8.68], [0.56, 0.41, 10.09], [2.33, 0.41, 10.15], [0.0, 2.06, 10.12], [2.93, 2.09, 10.13], [0.59, 2.88, 11.52], [2.34, 2.91, 11.54], [0.0, 4.56, 11.54], [2.9, 4.55, 11.56], [2.9, 2.06, 12.95], [0.0, 2.07, 12.97], [2.34, 0.42, 12.97], [0.59, 0.39, 12.99], [2.93, 4.58, 14.39], [0.0, 4.55, 14.41], [2.34, 2.89, 14.41], [0.56, 2.91, 14.42], [0.56, 0.42, 15.82], [2.34, 0.41, 15.84], [0.0, 2.06, 15.84], [2.93, 2.09, 15.86], [0.59, 2.88, 17.26], [2.34, 2.91, 17.28], [0.0, 4.56, 17.28], [2.9, 4.55, 17.29], [2.9, 2.06, 18.69], [0.0, 2.08, 18.7], [2.34, 0.42, 18.7], [0.59, 0.39, 18.71], [2.93, 4.58, 20.12], [0.0, 4.55, 20.12], [2.34, 2.91, 20.12], [0.56, 2.91, 20.12], [0.59, 0.43, 21.51], [2.35, 0.45, 21.58], [0.01, 2.05, 21.55], [2.94, 2.07, 21.58], [0.62, 2.91, 22.89], [2.3, 3.02, 22.88], [4.56, 4.39, 22.75], [3.0, 4.51, 23.01], [2.99, 7.07, 7.24], [4.55, 6.91, 7.45], [2.26, 5.64, 7.49], [0.62, 5.42, 7.3], [2.94, 9.53, 8.63], [0.01, 9.51, 8.64], [2.35, 7.9, 8.59], [0.57, 7.87, 8.68], [0.56, 5.38, 10.09], [2.33, 5.38, 10.15], [0.0, 7.03, 10.12], [2.93, 7.06, 10.13], [0.59, 7.85, 11.52], [2.34, 7.88, 11.54], [0.0, 9.53, 11.54], [2.9, 9.52, 11.56], [2.9, 7.03, 12.95], [0.0, 7.04, 12.97], [2.34, 5.39, 12.97], [0.59, 5.36, 12.99], [2.93, 9.55, 14.39], [0.0, 9.52, 14.41], [2.34, 7.86, 14.41], [0.56, 7.88, 14.42], [0.56, 5.39, 15.82], [2.34, 5.38, 15.84], [0.0, 7.03, 15.84], [2.93, 7.06, 15.86], [0.59, 7.85, 17.26], [2.34, 7.88, 17.28], [0.0, 9.53, 17.28], [2.9, 9.52, 17.29], [2.9, 7.03, 18.7], [0.0, 7.04, 18.71], [2.34, 5.39, 18.71], [0.6, 5.37, 18.72], [2.93, 9.53, 20.1], [0.0, 9.5, 20.11], [2.33, 7.86, 20.14], [0.55, 7.86, 20.15], [0.57, 5.39, 21.57], [2.35, 5.39, 21.69], [0.0, 7.03, 21.61], [2.93, 7.04, 21.69], [0.61, 7.94, 22.93], [2.28, 8.09, 22.91], [4.58, 9.45, 22.76], [2.98, 9.6, 22.91], [1.7, 1.7, 48.76], [0.24, 0.04, 48.76], [2.58, 1.69, 46.7], [4.04, 0.04, 46.7], [1.73, 0.03, 43.47], [0.26, 1.69, 43.46], [2.59, 0.03, 41.39], [4.07, 1.68, 41.38], [1.73, 1.69, 38.15], [0.26, 0.03, 38.14], [2.59, 1.68, 36.07], [4.07, 0.03, 36.06], [1.73, 0.03, 32.84], [0.26, 1.69, 32.83], [2.59, 0.03, 30.76], [4.07, 1.68, 30.75], [1.9, 1.66, 27.26], [0.39, 0.06, 27.26], [2.87, 1.86, 25.21], [4.2, 0.05, 25.16], [1.7, 5.01, 48.76], [0.24, 3.35, 48.76], [2.58, 5.01, 46.7], [4.04, 3.35, 46.7], [1.73, 3.34, 43.47], [0.26, 5.0, 43.46], [2.59, 3.34, 41.39], [4.07, 5.0, 41.38], [1.73, 5.0, 38.15], [0.26, 3.34, 38.14], [2.59, 5.0, 36.07], [4.07, 3.34, 36.06], [1.73, 3.34, 32.84], [0.26, 5.0, 32.83], [2.59, 3.34, 30.76], [4.07, 5.0, 30.75], [1.87, 5.02, 27.76], [0.44, 3.29, 27.67], [2.63, 5.0, 25.67], [4.27, 3.5, 25.64], [1.7, 8.32, 48.76], [0.24, 6.66, 48.76], [2.58, 8.32, 46.7], [4.04, 6.66, 46.7], [1.73, 6.66, 43.47], [0.26, 8.31, 43.46], [2.59, 6.65, 41.39], [4.07, 8.31, 41.38], [1.73, 8.31, 38.15], [0.26, 6.66, 38.14], [2.59, 8.31, 36.07], [4.07, 6.65, 36.06], [1.73, 6.66, 32.84], [0.26, 8.31, 32.83], [2.59, 6.65, 30.76], [4.07, 8.31, 30.75], [1.85, 8.35, 27.36], [0.4, 6.69, 27.63], [2.86, 8.17, 25.33], [4.25, 6.51, 25.57]], "relaxed_positions_A": [[2.99, 2.1, 7.24], [4.55, 1.94, 7.45], [2.26, 0.67, 7.49], [0.62, 0.46, 7.3], [2.94, 4.57, 8.63], [0.01, 4.54, 8.64], [2.35, 2.93, 8.59], [0.57, 2.9, 8.68], [0.56, 0.41, 10.09], [2.33, 0.41, 10.15], [0.0, 2.06, 10.12], [2.93, 2.09, 10.13], [0.59, 2.88, 11.52], [2.34, 2.91, 11.54], [0.0, 4.56, 11.54], [2.9, 4.55, 11.56], [2.9, 2.06, 12.95], [0.0, 2.07, 12.97], [2.34, 0.42, 12.97], [0.59, 0.39, 12.99], [2.93, 4.58, 14.39], [0.0, 4.55, 14.41], [2.34, 2.89, 14.41], [0.56, 2.91, 14.42], [0.56, 0.42, 15.82], [2.34, 0.41, 15.84], [0.0, 2.06, 15.84], [2.93, 2.09, 15.86], [0.59, 2.88, 17.26], [2.34, 2.91, 17.28], [0.0, 4.56, 17.28], [2.9, 4.55, 17.29], [2.9, 2.06, 18.69], [-0.0, 2.07, 18.7], [2.34, 0.42, 18.71], [0.59, 0.39, 18.71], [2.93, 4.58, 20.13], [0.0, 4.55, 20.14], [2.33, 2.91, 20.12], [0.56, 2.91, 20.14], [0.58, 0.42, 21.53], [2.35, 0.44, 21.59], [0.01, 2.05, 21.57], [2.93, 2.07, 21.59], [0.62, 2.91, 22.91], [2.28, 3.03, 22.87], [4.57, 4.4, 22.79], [3.0, 4.51, 23.01], [2.99, 7.07, 7.24], [4.55, 6.91, 7.45], [2.26, 5.64, 7.49], [0.62, 5.42, 7.3], [2.94, 9.53, 8.63], [0.01, 9.51, 8.64], [2.35, 7.9, 8.59], [0.57, 7.87, 8.68], [0.56, 5.38, 10.09], [2.33, 5.38, 10.15], [0.0, 7.03, 10.12], [2.93, 7.06, 10.13], [0.59, 7.85, 11.52], [2.34, 7.88, 11.54], [0.0, 9.53, 11.54], [2.9, 9.52, 11.56], [2.9, 7.03, 12.95], [0.0, 7.04, 12.97], [2.34, 5.39, 12.97], [0.59, 5.36, 12.99], [2.93, 9.55, 14.39], [0.0, 9.52, 14.41], [2.34, 7.86, 14.41], [0.56, 7.88, 14.42], [0.56, 5.39, 15.82], [2.34, 5.38, 15.84], [0.0, 7.03, 15.84], [2.93, 7.06, 15.86], [0.59, 7.85, 17.26], [2.34, 7.88, 17.28], [0.0, 9.53, 17.28], [2.9, 9.52, 17.29], [2.9, 7.03, 18.7], [-0.0, 7.04, 18.71], [2.34, 5.39, 18.71], [0.59, 5.37, 18.72], [2.92, 9.53, 20.11], [-0.0, 9.5, 20.12], [2.32, 7.87, 20.15], [0.55, 7.86, 20.17], [0.57, 5.39, 21.58], [2.34, 5.39, 21.68], [0.0, 7.03, 21.63], [2.92, 7.05, 21.7], [0.6, 7.94, 22.95], [2.27, 8.1, 22.92], [4.57, 9.45, 22.79], [2.97, 9.6, 22.94], [1.71, 1.7, 48.92], [0.25, 0.04, 48.92], [2.59, 1.7, 46.87], [4.05, 0.04, 46.86], [1.74, 0.04, 43.63], [0.27, 1.69, 43.62], [2.61, 0.03, 41.55], [4.08, 1.69, 41.54], [1.74, 1.69, 38.31], [0.27, 0.03, 38.31], [2.61, 1.69, 36.23], [4.08, 0.03, 36.22], [1.74, 0.04, 33.0], [0.27, 1.69, 32.99], [2.61, 0.03, 30.92], [4.08, 1.69, 30.91], [1.92, 1.67, 27.42], [0.43, 0.05, 27.41], [2.87, 1.82, 25.33], [4.24, 0.04, 25.29], [1.71, 5.01, 48.92], [0.25, 3.35, 48.92], [2.59, 5.01, 46.87], [4.05, 3.35, 46.86], [1.74, 3.35, 43.63], [0.27, 5.0, 43.62], [2.61, 3.34, 41.55], [4.08, 5.0, 41.54], [1.74, 5.0, 38.31], [0.27, 3.35, 38.31], [2.61, 5.0, 36.23], [4.08, 3.34, 36.22], [1.74, 3.35, 33.0], [0.27, 5.0, 32.99], [2.61, 3.34, 30.92], [4.08, 5.0, 30.91], [1.91, 5.01, 27.86], [0.46, 3.3, 27.76], [2.68, 5.01, 25.75], [4.29, 3.48, 25.7], [1.71, 8.33, 48.92], [0.25, 6.67, 48.92], [2.59, 8.32, 46.87], [4.05, 6.67, 46.86], [1.74, 6.66, 43.63], [0.27, 8.32, 43.62], [2.61, 6.66, 41.55], [4.08, 8.31, 41.54], [1.74, 8.32, 38.31], [0.27, 6.66, 38.31], [2.61, 8.31, 36.23], [4.08, 6.66, 36.22], [1.74, 6.66, 33.0], [0.27, 8.32, 32.99], [2.61, 6.66, 30.92], [4.08, 8.31, 30.91], [1.9, 8.35, 27.48], [0.45, 6.69, 27.72], [2.88, 8.18, 25.43], [4.31, 6.51, 25.64]], "largest_force_eV_per_A": 0.03}, "notes_on_the_results": {"warnings": ["r²SCAN all but closes P's gap, so its edges are less sure."]}, "run_times": ["structure search with the learned potential PET-MAD and D3 (156 atoms): 422 s on 16 vCPUs (AMD EPYC).", "r²SCAN+rVV10 potentials and edges of a bulk crystal in our DFT code, 2 runs (4 to 16 atoms): 6 s each on 16 vCPUs (AMD EPYC).", "HSE06 band edges of a bulk crystal in our DFT code, 2 runs (4 to 16 atoms): 7 s each on 16 vCPUs (AMD EPYC).", "r²SCAN+rVV10 relaxation of a slab in our DFT code, 5 runs (60 to 156 atoms): 51 to 382 s each on 16 vCPUs (AMD EPYC, Intel Xeon).", "r²SCAN+rVV10 single point of a slab in our DFT code, 5 runs (60 to 156 atoms): 26 to 129 s each on 16 vCPUs (AMD EPYC)."]}